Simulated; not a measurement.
{"series": "Sn at the grain boundaries of Au (fcc)", "what_changes": "the boundary", "about": "These values are gathered from the members' own records, and the series may have further members that aren't given here. A pair of members is compared in the methods that have both. The methods disagree on it if two put it in opposite orders, each by more than any stated margin, and it's otherwise too close to tell if one is within that margin. Signs are counted likewise. A percentage is null where the mean size is within the margin. Agreement between methods doesn't show that they're right.", "quantities": [{"quantity": "segregation energy, in eV: the guest's lowest form at the boundary less its lowest in the bulk, so negative where it's bound", "methods_and_checks": ["r²SCAN relaxations, from a learned potential's search, with the other methods as single points on those structures, scaled to their own lattices. They're at 0 K, with one guest in a small periodic cell. In our tests on 14 cases in metals, twice the area moved the lowest segregation energy by 0.04 eV on average (6% of the mean size, and at most 0.20 eV), and the change in the work of separation by 0.05 eV on average (5% of the mean size, and at most 0.39 eV). Harder searches on other potentials found a form over 0.05 eV lower, in the bulk or at the boundary, in none of 40 random cases, and on the faces in 1 of 40. This sort missed its lab check, of segregation energies in metals. Differences between guests' enthalpies in one metal were off by 0.43 eV, or 139% of their measured size. The median of three of our higher-energy boundaries stood for a polycrystal. Ours is the lowest site's energy at 0 K, while a measurement is made hot, and averages over many sites."], "members": [{"member": "Σ9 (221)[1-10] symmetric tilt boundary", "r²SCAN": -0.35, "PBEsol": -0.37, "RPBE": -0.25}, {"member": "Σ7 (321)[-111] symmetric tilt boundary", "r²SCAN": -0.48, "PBEsol": -0.52, "RPBE": -0.39}, {"member": "Σ5 (310)[001] symmetric tilt boundary", "r²SCAN": -0.59, "PBEsol": -0.65, "RPBE": -0.52}], "agreement": {"margin": 0.05, "all methods": {"on_each_member's_sign": {"agree": 3, "disagree": 0}, "on_each_pair's_order": {"agree": 3, "disagree": 0}}, "PBEsol against r²SCAN": {"on_each_member's_sign": {"agree": 3, "disagree": 0}, "on_each_pair's_order": {"agree": 3, "disagree": 0}, "mean_difference": -0.04, "mean_absolute_difference_as_percent_of_the_mean_size": 8.5, "mean_absolute_difference_in_changes_between_members_as_percent_of_their_mean_size": 16.7}, "RPBE against r²SCAN": {"on_each_member's_sign": {"agree": 3, "disagree": 0}, "on_each_pair's_order": {"agree": 3, "disagree": 0}, "mean_difference": 0.0867, "mean_absolute_difference_as_percent_of_the_mean_size": 18.3, "mean_absolute_difference_in_changes_between_members_as_percent_of_their_mean_size": 12.5}}}, {"quantity": "change in the ideal work of separation, in eV for each guest, when the boundary is parted into two free faces, with the guest in its lowest form on or just under either face", "methods_and_checks": ["r²SCAN relaxations, from a learned potential's search, with the other methods as single points on those structures, scaled to their own lattices. They're at 0 K, with one guest in a small periodic cell. In our tests on 14 cases in metals, twice the area moved the lowest segregation energy by 0.04 eV on average (6% of the mean size, and at most 0.20 eV), and the change in the work of separation by 0.05 eV on average (5% of the mean size, and at most 0.39 eV). Harder searches on other potentials found a form over 0.05 eV lower, in the bulk or at the boundary, in none of 40 random cases, and on the faces in 1 of 40. This sort passed its lab check, of the sign of a guest's effect on cohesion in metals. Most of those measurements are loose, and the size of the change is unchecked."], "members": [{"member": "Σ9 (221)[1-10] symmetric tilt boundary", "r²SCAN": -0.66, "PBEsol": -0.64, "RPBE": -0.46}, {"member": "Σ7 (321)[-111] symmetric tilt boundary", "r²SCAN": -0.63, "PBEsol": -0.6, "RPBE": -0.41}, {"member": "Σ5 (310)[001] symmetric tilt boundary", "r²SCAN": -0.52, "PBEsol": -0.47, "RPBE": -0.26}], "agreement": {"margin": 0.05, "all methods": {"on_each_member's_sign": {"agree": 3, "disagree": 0}, "on_each_pair's_order": {"agree": 2, "disagree": 0, "too_close_to_tell": 1}}, "PBEsol against r²SCAN": {"on_each_member's_sign": {"agree": 3, "disagree": 0}, "on_each_pair's_order": {"agree": 2, "disagree": 0, "too_close_to_tell": 1}, "mean_difference": 0.0333, "mean_absolute_difference_as_percent_of_the_mean_size": 5.5, "mean_absolute_difference_in_changes_between_members_as_percent_of_their_mean_size": 21.4}, "RPBE against r²SCAN": {"on_each_member's_sign": {"agree": 3, "disagree": 0}, "on_each_pair's_order": {"agree": 2, "disagree": 0, "too_close_to_tell": 1}, "mean_difference": 0.227, "mean_absolute_difference_as_percent_of_the_mean_size": 37.6, "mean_absolute_difference_in_changes_between_members_as_percent_of_their_mean_size": 42.9}}}]}